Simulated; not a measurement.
{"formula": "IrSb2O6", "space_group": "P4_2/mnm", "property": "magnetic ground state among collinear orders", "method": {"name": "r²SCAN", "program": "dft", "known_error": "On oxides and halides that come out as metals without a U in our tests, it told rightly whether a magnet has a net moment or is an antiferromagnet in 25 of 44, and gave moments to 32 of 38 that have no magnetic order. Its competing phases and elements may have used any of our builds. Put on one zero, their energies agreed within 0.13 meV per atom in nine of ten, but about one magnetic run in fifty ended in another state."}, "notes": ["The values leave out spin–orbit coupling."], "structure": {"cell": {"a": 4.734, "c": 9.684}, "sites": [["Ir", "2a", 0, 0, 0], ["Sb", "4e", 0, 0, 0.3341], ["O", "4f", 0.3063, 0.3063, 0], ["O", "8j", 0.3092, 0.3092, 0.3337]], "relaxed_in": "r²SCAN", "starting_structure": "a guess, made by putting other elements into another crystal's structure, and relaxing or resizing it with learned potentials"}, "values": {"magnetic_order": "none", "kind_of_order_is_decided_in_this_method": true, "net_moment_μB_per_formula_unit": 0.0}, "ground_state": {"method": "r²SCAN", "program": "dft", "energy_above_hull_meV_per_atom": 118}, "notes_on_the_results": {"notes": ["No lower state came from starting with parallel spins."]}}